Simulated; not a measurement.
{"series": "Pairs of F on a site of O with a defect on a site of Al in θ-Al2O3, at the charge -1", "what_changes": "the partner", "about": "These values are gathered from the members' own records, and the series may have further members that aren't given here. A pair of members is compared in the methods that have both. The methods disagree on it if two put it in opposite orders, each by more than any stated margin, and it's otherwise too close to tell if one is within that margin. Signs are counted likewise. A percentage is null where the mean size is within the margin. Agreement between methods doesn't show that they're right.", "quantities": [{"quantity": "the relaxation volume with the Fermi level tied to the valence band's edge, in Å³", "methods_and_checks": ["Plane-wave PAW DFT, from supercells' stresses, with each method on its own lattice. Against measurements, and as a share of their mean size, HSE06 missed the volumes of 12 dopants in Si, Ge, GaAs and diamond by 20% on average, the pressure shifts of 16 levels in Si, Ge, GaAs and InP by 19%, and the traceless dipoles of 6 defects in Si and diamond by 26%, with every clear sign right. Most of those levels' shifts are largely the band's own. No other host was checked, and so no oxide or nitride."], "members": [{"member": "Ga on a site of Al", "HSE06": 7.4, "DD-r²SCAN": 7.0, "r²SCAN": 7.3}, {"member": "Hf on a site of Al", "HSE06": 15.2, "DD-r²SCAN": 15.1, "r²SCAN": 15.2}, {"member": "a vacancy of Al", "HSE06": -3.1, "DD-r²SCAN": -3.4, "r²SCAN": -3.6}], "agreement": {"margin": 0.7, "all methods": {"on_each_member's_sign": {"agree": 3, "disagree": 0}, "on_each_pair's_order": {"agree": 3, "disagree": 0}}, "DD-r²SCAN against HSE06": {"on_each_member's_sign": {"agree": 3, "disagree": 0}, "on_each_pair's_order": {"agree": 3, "disagree": 0}, "mean_difference": -0.267, "mean_absolute_difference_as_percent_of_the_mean_size": 3.1, "mean_absolute_difference_in_changes_between_members_as_percent_of_their_mean_size": 1.6}, "r²SCAN against HSE06": {"on_each_member's_sign": {"agree": 3, "disagree": 0}, "on_each_pair's_order": {"agree": 3, "disagree": 0}, "mean_difference": -0.2, "mean_absolute_difference_as_percent_of_the_mean_size": 2.3, "mean_absolute_difference_in_changes_between_members_as_percent_of_their_mean_size": 2.7}}}]}